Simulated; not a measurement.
{"series": "Local modes of Pt_Si–O_i in silicon, by charge", "what_changes": "the charge", "about": "These values are gathered from the members' own records, and the series may have further members that aren't given here. A pair of members is compared in the methods that have both. The methods disagree on it if two put it in opposite orders, each by more than any stated margin, and it's otherwise too close to tell if one is within that margin. Signs are counted likewise. A percentage is null where the mean size is within the margin. Agreement between methods doesn't show that they're right.", "quantities": [{"quantity": "the harmonic wavenumber of the highest local vibrational mode of the defect's light atoms and their neighbours, in cm⁻¹", "methods_and_checks": ["Plane-wave PAW DFT in VASP, by finite displacements, in cells of 64 to 224 sites. Each method relaxes the defect itself, on one fixed lattice. A mode counts as local only outside the host's phonon bands, so a defect with none may still vibrate faster than one whose mode lies in a gap between them. Another method's value is for the mode that is highest in r²SCAN, though it may not be that method's own highest. It's r²SCAN's value times their ratio, which may be from a smaller cell or fewer k-points. A small v is a vacancy. For modes of heavier atoms, r²SCAN passed a check against 45 measured lines in semiconductors, with none in an oxide. It found no mode for one. Its harmonic values of the rest were 2.0% off on average and 9% at worst, and its changes between defects in one host were 8% off, with the right sign in 269 of the 270 that were over 3%. HSE06 was about 2% off, and PBEsol and RPBE 3 to 4% too low."], "members": [{"member": "-1", "note": "In r²SCAN it lies 115% above the host's phonon bands. The light atom with the largest share is O (81%), which is nearest to Si at 1.61 Å and Si at 1.63 Å.", "r²SCAN": 1115.0, "HSE06": 1120.0, "PBEsol": 1075.0, "RPBE": 1065.0}, {"member": "0", "note": "In r²SCAN it lies 114% above the host's phonon bands. The light atom with the largest share is O (81%), which is nearest to Si at 1.62 Å and Si at 1.62 Å.", "r²SCAN": 1111.0, "HSE06": 1115.0, "PBEsol": 1078.0, "RPBE": 1069.0}, {"member": "+1", "note": "In r²SCAN it lies 116% above the host's phonon bands. The light atom with the largest share is O (81%), which is nearest to Si at 1.61 Å and Si at 1.62 Å.", "r²SCAN": 1122.0, "HSE06": 1128.0, "PBEsol": 1085.0, "RPBE": 1073.0}], "agreement": {"margin": 10.0, "all methods": {"on_each_member's_sign": {"agree": 3, "disagree": 0}, "on_each_pair's_order": {"agree": 0, "disagree": 0, "too_close_to_tell": 3}}, "HSE06 against r²SCAN": {"on_each_member's_sign": {"agree": 3, "disagree": 0}, "on_each_pair's_order": {"agree": 1, "disagree": 0, "too_close_to_tell": 2}, "mean_difference": 5.0, "mean_absolute_difference_as_percent_of_the_mean_size": 0.4, "mean_absolute_difference_in_changes_between_members_as_percent_of_their_mean_size": null}, "PBEsol against r²SCAN": {"on_each_member's_sign": {"agree": 3, "disagree": 0}, "on_each_pair's_order": {"agree": 0, "disagree": 0, "too_close_to_tell": 3}, "mean_difference": -36.7, "mean_absolute_difference_as_percent_of_the_mean_size": 3.3, "mean_absolute_difference_in_changes_between_members_as_percent_of_their_mean_size": null}, "RPBE against r²SCAN": {"on_each_member's_sign": {"agree": 3, "disagree": 0}, "on_each_pair's_order": {"agree": 0, "disagree": 0, "too_close_to_tell": 3}, "mean_difference": -47.0, "mean_absolute_difference_as_percent_of_the_mean_size": 4.2, "mean_absolute_difference_in_changes_between_members_as_percent_of_their_mean_size": null}}}]}